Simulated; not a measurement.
{"series": "Reactions of ZrCl4 in the gas: exchange at Zr–Cl", "what_changes": "the other molecule", "about": "These values are gathered from the members' own records, and the series may have further members that aren't given here. A pair of members is compared in the methods that have both. The methods disagree on it if two put it in opposite orders, each by more than any stated margin, and it's otherwise too close to tell if one is within that margin. Signs are counted likewise. A percentage is null where the mean size is within the margin. Agreement between methods doesn't show that they're right.", "quantities": [{"quantity": "the reaction's enthalpy at 298 K, in kJ/mol", "methods_and_checks": ["Single points in def2-TZVPD in PySCF, on ωB97X-D3(BJ) structures (or in a few cases ωB97X-V's) that the learned potential OrbMol-v2 proposed, with harmonic thermal terms. Each is one reaction of free molecules in the gas, which was listed by rule, and the pair may react faster in another way. Against measurements on small molecules, ωB97M-V missed three of our five marks. Its reaction enthalpies are off by 7 kJ/mol on average (8%) in 27 cases with no transition metal, which passed, and by 20 (24%) in 14 with one, which missed. Its 16 rates of abstraction are off threefold on average, which passed. Its 12 other rates are off twentyfold, and their changes between like cases by 106%, which missed. The worst are its only two of transition metals: Ti(NMe2)4 with NH3 is ten million times too slow, for no known reason, and Fe(CO)4 with H2, which changes spin, 20,000 times too fast. Its 20 activation energies are off by 7 kJ/mol (42%), which missed. In that order CCSD(T), which lacks that Ti case, is off by 6%, 16%, elevenfold, eightfold and 21%. Four more cases have no calculated rate. Nearly all the rates are of silanes and germanes, and none is of Mo, W, Ru, Rh or Ir, nor of an exchange between centres, a silylation, an addition to an oxo or a transfer of O."], "members": [{"member": "ZrCl4 + (CH3)2NNH2 → Zr(CH3N(CH3)NH)Cl3 + HCl", "ωB97M-V": 4.0, "PW6B95-D3(BJ)": 8.9, "PBE0-D3(BJ)": 10.2, "r²SCAN-D4": 13.0}, {"member": "ZrCl4 + (CH3)3CNH2 → Zr((CH3)3CNH)Cl3 + HCl", "ωB97M-V": 57.4, "PW6B95-D3(BJ)": 60.3, "PBE0-D3(BJ)": 59.5, "r²SCAN-D4": 63.6}, {"member": "ZrCl4 + Al(C2H5)3 → Zr(C2H5)Cl3 + Al(C2H5)2Cl", "ωB97M-V": 3.6, "PW6B95-D3(BJ)": 4.8, "PBE0-D3(BJ)": 6.1, "r²SCAN-D4": 6.8}, {"member": "ZrCl4 + Al(CH3)3 → Zr(CH3)Cl3 + Al(CH3)2Cl", "note": "Its own record has doubts.", "ωB97M-V": 10.5, "PW6B95-D3(BJ)": 13.9, "PBE0-D3(BJ)": 13.1, "r²SCAN-D4": 13.8}, {"member": "ZrCl4 + Al(N(CH3)2)3 → Zr(N(CH3)2)Cl3 + Al(N(CH3)2)2Cl", "note": "Its own record has doubts.", "ωB97M-V": -23.8, "PW6B95-D3(BJ)": -22.8, "PBE0-D3(BJ)": -25.8, "r²SCAN-D4": -22.8}, {"member": "ZrCl4 + AlH(CH3)2 → ZrHCl3 + Al(CH3)2Cl", "ωB97M-V": 22.3, "PW6B95-D3(BJ)": 28.6, "PBE0-D3(BJ)": 28.5, "r²SCAN-D4": 30.6}, {"member": "ZrCl4 + AlH3 → ZrHCl3 + AlH2Cl", "ωB97M-V": 31.6, "PW6B95-D3(BJ)": 37.6, "PBE0-D3(BJ)": 38.1, "r²SCAN-D4": 39.7}, {"member": "ZrCl4 + AlI3 → ZrCl3I + AlClI2", "note": "Its own record has doubts.", "ωB97M-V": 4.7, "PBE0-D3(BJ)": 5.1, "r²SCAN-D4": 3.1}, {"member": "ZrCl4 + BBr3 → ZrBrCl3 + BBr2Cl", "ωB97M-V": -10.3, "PW6B95-D3(BJ)": -11.3, "PBE0-D3(BJ)": -10.7, "r²SCAN-D4": -10.2}, {"member": "ZrCl4 + BH3 → ZrHCl3 + BH2Cl", "ωB97M-V": 95.9, "PW6B95-D3(BJ)": 99.3, "PBE0-D3(BJ)": 98.3, "r²SCAN-D4": 103.7}, {"member": "ZrCl4 + CH3C(O)OH → Zr(CH3C(O)O)Cl3 + HCl", "ωB97M-V": -16.7, "PW6B95-D3(BJ)": -10.1, "PBE0-D3(BJ)": -7.0, "r²SCAN-D4": -12.9}, {"member": "ZrCl4 + CH3CH(CH3)OH → Zr(CH3CH(CH3)O)Cl3 + HCl", "ωB97M-V": -14.7, "PW6B95-D3(BJ)": -10.8, "PBE0-D3(BJ)": -9.2, "r²SCAN-D4": -10.0}, {"member": "ZrCl4 + CH3CH2OH → Zr(CH3CH2O)Cl3 + HCl", "ωB97M-V": -11.9, "PW6B95-D3(BJ)": -8.0, "PBE0-D3(BJ)": -6.1, "r²SCAN-D4": -7.6}, {"member": "ZrCl4 + CH3OH → Zr(CH3O)Cl3 + HCl", "ωB97M-V": -9.4, "PW6B95-D3(BJ)": -5.6, "PBE0-D3(BJ)": -3.1, "r²SCAN-D4": -5.3}, {"member": "ZrCl4 + CH3SH → Zr(CH3S)Cl3 + HCl", "ωB97M-V": 61.5, "PW6B95-D3(BJ)": 57.7, "PBE0-D3(BJ)": 57.2, "r²SCAN-D4": 60.2}, {"member": "ZrCl4 + Ga(CH3)3 → Zr(CH3)Cl3 + Ga(CH3)2Cl", "ωB97M-V": 33.0, "PW6B95-D3(BJ)": 34.7, "PBE0-D3(BJ)": 34.0, "r²SCAN-D4": 35.2}, {"member": "ZrCl4 + GeH4 → ZrHCl3 + GeH3Cl", "ωB97M-V": 129.2, "PW6B95-D3(BJ)": 134.5, "PBE0-D3(BJ)": 134.8, "r²SCAN-D4": 141.7}, {"member": "ZrCl4 + H2O2 → Zr(OOH)Cl3 + HCl", "ωB97M-V": -2.8, "PW6B95-D3(BJ)": 2.8, "PBE0-D3(BJ)": 5.9, "r²SCAN-D4": -5.3}, {"member": "ZrCl4 + HBr → ZrBrCl3 + HCl", "ωB97M-V": 1.8, "PW6B95-D3(BJ)": -0.2, "PBE0-D3(BJ)": -0.4, "r²SCAN-D4": 1.5}, {"member": "ZrCl4 + HCOOH → Zr(HCOO)Cl3 + HCl", "ωB97M-V": -2.8, "PW6B95-D3(BJ)": 3.9, "PBE0-D3(BJ)": 7.3, "r²SCAN-D4": 1.2}, {"member": "ZrCl4 + HI → ZrCl3I + HCl", "note": "Its own record has doubts.", "ωB97M-V": 16.7, "PBE0-D3(BJ)": 10.7, "r²SCAN-D4": 14.9}, {"member": "ZrCl4 + HN(CH3)2 → Zr(N(CH3)2)Cl3 + HCl", "ωB97M-V": 56.8, "PW6B95-D3(BJ)": 59.2, "PBE0-D3(BJ)": 58.0, "r²SCAN-D4": 59.8}, {"member": "ZrCl4 + In(CH3)3 → Zr(CH3)Cl3 + In(CH3)2Cl", "ωB97M-V": 21.4, "PW6B95-D3(BJ)": 22.1, "PBE0-D3(BJ)": 21.5, "r²SCAN-D4": 21.0}, {"member": "ZrCl4 + N2H4 → Zr(NH2NH)Cl3 + HCl", "ωB97M-V": 13.2, "PW6B95-D3(BJ)": 18.4, "PBE0-D3(BJ)": 18.5, "r²SCAN-D4": 18.9}, {"member": "ZrCl4 + PH3 → Zr(PH2)Cl3 + HCl", "ωB97M-V": 142.4, "PW6B95-D3(BJ)": 140.4, "PBE0-D3(BJ)": 135.2, "r²SCAN-D4": 141.8}, {"member": "ZrCl4 + Si2Cl6 → Zr(SiCl3)Cl3 + SiCl4", "note": "Its own record has doubts.", "ωB97M-V": 93.2, "PW6B95-D3(BJ)": 93.5, "PBE0-D3(BJ)": 100.5, "r²SCAN-D4": 103.0}, {"member": "ZrCl4 + Si2H6 → Zr(SiH3)Cl3 + SiH3Cl", "ωB97M-V": 106.0, "PW6B95-D3(BJ)": 109.6, "PBE0-D3(BJ)": 111.7, "r²SCAN-D4": 117.1}, {"member": "ZrCl4 + Si2H6 → ZrHCl3 + SiH3SiH2Cl", "ωB97M-V": 108.9, "PW6B95-D3(BJ)": 115.7, "PBE0-D3(BJ)": 115.5, "r²SCAN-D4": 121.2}, {"member": "ZrCl4 + SiF4 → ZrCl3F + SiClF3", "note": "Its own record has doubts.", "ωB97M-V": 29.5, "PW6B95-D3(BJ)": 35.5, "PBE0-D3(BJ)": 32.6, "r²SCAN-D4": 32.3}, {"member": "ZrCl4 + SiH(CH3)3 → ZrHCl3 + SiCl(CH3)3", "ωB97M-V": 78.8, "PW6B95-D3(BJ)": 87.5, "PBE0-D3(BJ)": 86.0, "r²SCAN-D4": 90.6}, {"member": "ZrCl4 + SiH2Cl2 → Zr(SiHCl2)Cl3 + HCl", "note": "Its own record has doubts.", "ωB97M-V": 188.4, "PW6B95-D3(BJ)": 182.1, "PBE0-D3(BJ)": 180.3, "r²SCAN-D4": 193.0}, {"member": "ZrCl4 + SiH2Cl2 → ZrHCl3 + SiHCl3", "note": "Its own record has doubts.", "ωB97M-V": 99.9, "PW6B95-D3(BJ)": 107.5, "PBE0-D3(BJ)": 106.7, "r²SCAN-D4": 110.5}, {"member": "ZrCl4 + SiH2I2 → ZrCl3I + SiH2ClI", "note": "Its own record has doubts.", "ωB97M-V": 1.2, "PBE0-D3(BJ)": 1.5, "r²SCAN-D4": 0.8}, {"member": "ZrCl4 + SiH3N(CH3)2 → Zr(N(CH3)2)Cl3 + SiH3Cl", "ωB97M-V": 17.2, "PW6B95-D3(BJ)": 17.0, "PBE0-D3(BJ)": 15.9, "r²SCAN-D4": 17.4}, {"member": "ZrCl4 + SiH4 → Zr(SiH3)Cl3 + HCl", "ωB97M-V": 198.8, "PW6B95-D3(BJ)": 196.5, "PBE0-D3(BJ)": 189.6, "r²SCAN-D4": 202.6}, {"member": "ZrCl4 + SiHCl3 → Zr(SiCl3)Cl3 + HCl", "note": "Its own record has doubts.", "ωB97M-V": 188.3, "PW6B95-D3(BJ)": 180.6, "PBE0-D3(BJ)": 179.5, "r²SCAN-D4": 192.3}, {"member": "ZrCl4 + Zn(C2H5)2 → Zr(C2H5)Cl3 + Zn(C2H5)Cl", "note": "Its own record has doubts.", "ωB97M-V": 16.1, "PW6B95-D3(BJ)": 17.0, "PBE0-D3(BJ)": 17.9, "r²SCAN-D4": 21.5}], "agreement": {"margin": 4.0, "all methods": {"on_each_member's_sign": {"agree": 29, "disagree": 1, "too_close_to_tell": 7}, "on_each_pair's_order": {"agree": 604, "disagree": 3, "too_close_to_tell": 59}}, "PBE0-D3(BJ) against ωB97M-V": {"on_each_member's_sign": {"agree": 30, "disagree": 0, "too_close_to_tell": 7}, "on_each_pair's_order": {"agree": 610, "disagree": 2, "too_close_to_tell": 54}, "mean_difference": 2.09, "mean_absolute_difference_as_percent_of_the_mean_size": 9.2, "mean_absolute_difference_in_changes_between_members_as_percent_of_their_mean_size": 8.8}, "r²SCAN-D4 against ωB97M-V": {"on_each_member's_sign": {"agree": 30, "disagree": 0, "too_close_to_tell": 7}, "on_each_pair's_order": {"agree": 615, "disagree": 0, "too_close_to_tell": 51}, "mean_difference": 4.29, "mean_absolute_difference_as_percent_of_the_mean_size": 9.2, "mean_absolute_difference_in_changes_between_members_as_percent_of_their_mean_size": 7.4}, "PW6B95-D3(BJ) against ωB97M-V": {"on_each_member's_sign": {"agree": 29, "disagree": 0, "too_close_to_tell": 5}, "on_each_pair's_order": {"agree": 526, "disagree": 1, "too_close_to_tell": 34}, "mean_difference": 2.46, "mean_absolute_difference_as_percent_of_the_mean_size": 7.1, "mean_absolute_difference_in_changes_between_members_as_percent_of_their_mean_size": 6.3}}}, {"quantity": "the enthalpy of the fastest path's highest saddle over the free reactants at 298 K, in kJ/mol", "methods_and_checks": ["Single points in def2-TZVPD in PySCF, on ωB97X-D3(BJ) structures (or in a few cases ωB97X-V's) that the learned potential OrbMol-v2 proposed, with harmonic thermal terms. Each is one reaction of free molecules in the gas, which was listed by rule, and the pair may react faster in another way. Against measurements on small molecules, ωB97M-V missed three of our five marks. Its reaction enthalpies are off by 7 kJ/mol on average (8%) in 27 cases with no transition metal, which passed, and by 20 (24%) in 14 with one, which missed. Its 16 rates of abstraction are off threefold on average, which passed. Its 12 other rates are off twentyfold, and their changes between like cases by 106%, which missed. The worst are its only two of transition metals: Ti(NMe2)4 with NH3 is ten million times too slow, for no known reason, and Fe(CO)4 with H2, which changes spin, 20,000 times too fast. Its 20 activation energies are off by 7 kJ/mol (42%), which missed. In that order CCSD(T), which lacks that Ti case, is off by 6%, 16%, elevenfold, eightfold and 21%. Four more cases have no calculated rate. Nearly all the rates are of silanes and germanes, and none is of Mo, W, Ru, Rh or Ir, nor of an exchange between centres, a silylation, an addition to an oxo or a transfer of O."], "members": [{"member": "ZrCl4 + (CH3)2NNH2 → Zr(CH3N(CH3)NH)Cl3 + HCl", "ωB97M-V": 5.4, "PW6B95-D3(BJ)": 8.9, "PBE0-D3(BJ)": 4.9, "r²SCAN-D4": 5.2}, {"member": "ZrCl4 + (CH3)3CNH2 → Zr((CH3)3CNH)Cl3 + HCl", "ωB97M-V": 50.3, "PW6B95-D3(BJ)": 52.1, "PBE0-D3(BJ)": 52.2, "r²SCAN-D4": 56.6}, {"member": "ZrCl4 + BBr3 → ZrBrCl3 + BBr2Cl", "ωB97M-V": 7.3, "PW6B95-D3(BJ)": 6.9, "PBE0-D3(BJ)": 5.8, "r²SCAN-D4": 13.3}, {"member": "ZrCl4 + CH3C(O)OH → Zr(CH3C(O)O)Cl3 + HCl", "ωB97M-V": -3.5, "PW6B95-D3(BJ)": 1.8, "PBE0-D3(BJ)": -0.6, "r²SCAN-D4": -7.9}, {"member": "ZrCl4 + CH3CH(CH3)OH → Zr(CH3CH(CH3)O)Cl3 + HCl", "ωB97M-V": -8.5, "PW6B95-D3(BJ)": -3.2, "PBE0-D3(BJ)": -9.8, "r²SCAN-D4": -15.0}, {"member": "ZrCl4 + CH3CH2OH → Zr(CH3CH2O)Cl3 + HCl", "ωB97M-V": -5.7, "PW6B95-D3(BJ)": -0.4, "PBE0-D3(BJ)": -6.8, "r²SCAN-D4": -12.5}, {"member": "ZrCl4 + CH3OH → Zr(CH3O)Cl3 + HCl", "ωB97M-V": -1.8, "PW6B95-D3(BJ)": 3.2, "PBE0-D3(BJ)": -2.6, "r²SCAN-D4": -9.0}, {"member": "ZrCl4 + CH3SH → Zr(CH3S)Cl3 + HCl", "ωB97M-V": 61.0, "PW6B95-D3(BJ)": 55.1, "PBE0-D3(BJ)": 44.7, "r²SCAN-D4": 45.7}, {"member": "ZrCl4 + GeH4 → ZrHCl3 + GeH3Cl", "ωB97M-V": 139.0, "PW6B95-D3(BJ)": 130.5, "PBE0-D3(BJ)": 130.8, "r²SCAN-D4": 138.6}, {"member": "ZrCl4 + H2O2 → Zr(OOH)Cl3 + HCl", "ωB97M-V": -4.6, "PW6B95-D3(BJ)": 1.4, "PBE0-D3(BJ)": -2.1, "r²SCAN-D4": -18.1}, {"member": "ZrCl4 + HBr → ZrBrCl3 + HCl", "ωB97M-V": 25.7, "PW6B95-D3(BJ)": 20.5, "PBE0-D3(BJ)": 10.3, "r²SCAN-D4": 7.6}, {"member": "ZrCl4 + HI → ZrCl3I + HCl", "note": "Its own record has doubts.", "ωB97M-V": 39.5, "PW6B95-D3(BJ)": 29.9, "PBE0-D3(BJ)": 19.9, "r²SCAN-D4": 19.7}, {"member": "ZrCl4 + HN(CH3)2 → Zr(N(CH3)2)Cl3 + HCl", "ωB97M-V": 53.6, "PW6B95-D3(BJ)": 55.7, "PBE0-D3(BJ)": 49.9, "r²SCAN-D4": 50.4}, {"member": "ZrCl4 + N2H4 → Zr(NH2NH)Cl3 + HCl", "ωB97M-V": 10.4, "PW6B95-D3(BJ)": 15.8, "PBE0-D3(BJ)": 16.3, "r²SCAN-D4": 16.0}, {"member": "ZrCl4 + PH3 → Zr(PH2)Cl3 + HCl", "ωB97M-V": 148.8, "PW6B95-D3(BJ)": 141.7, "PBE0-D3(BJ)": 126.1, "r²SCAN-D4": 130.1}, {"member": "ZrCl4 + Si2Cl6 → Zr(SiCl3)Cl3 + SiCl4", "note": "Its own record has doubts.", "ωB97M-V": 172.1, "PW6B95-D3(BJ)": 152.4, "PBE0-D3(BJ)": 166.5, "r²SCAN-D4": 182.4}, {"member": "ZrCl4 + Si2H6 → Zr(SiH3)Cl3 + SiH3Cl", "ωB97M-V": 145.3, "PW6B95-D3(BJ)": 128.1, "PBE0-D3(BJ)": 132.4, "r²SCAN-D4": 144.5}, {"member": "ZrCl4 + Si2H6 → ZrHCl3 + SiH3SiH2Cl", "ωB97M-V": 108.9, "PW6B95-D3(BJ)": 98.7, "PBE0-D3(BJ)": 100.3, "r²SCAN-D4": 110.7}, {"member": "ZrCl4 + SiF4 → ZrCl3F + SiClF3", "note": "Its own record has doubts.", "ωB97M-V": 61.6, "PW6B95-D3(BJ)": 62.7, "PBE0-D3(BJ)": 66.5, "r²SCAN-D4": 61.9}, {"member": "ZrCl4 + SiH(CH3)3 → ZrHCl3 + SiCl(CH3)3", "ωB97M-V": 89.1, "PW6B95-D3(BJ)": 84.3, "PBE0-D3(BJ)": 81.3, "r²SCAN-D4": 88.6}, {"member": "ZrCl4 + SiH2Cl2 → Zr(SiHCl2)Cl3 + HCl", "note": "Its own record has doubts.", "ωB97M-V": 189.9, "PW6B95-D3(BJ)": 176.2, "PBE0-D3(BJ)": 170.1, "r²SCAN-D4": 178.5}, {"member": "ZrCl4 + SiH2Cl2 → ZrHCl3 + SiHCl3", "note": "Its own record has doubts.", "ωB97M-V": 95.8, "PW6B95-D3(BJ)": 85.8, "PBE0-D3(BJ)": 88.7, "r²SCAN-D4": 96.0}, {"member": "ZrCl4 + SiH2I2 → ZrCl3I + SiH2ClI", "note": "Its own record has doubts.", "ωB97M-V": 79.1, "PW6B95-D3(BJ)": 68.3, "PBE0-D3(BJ)": 68.8, "r²SCAN-D4": 77.5}, {"member": "ZrCl4 + SiH3N(CH3)2 → Zr(N(CH3)2)Cl3 + SiH3Cl", "ωB97M-V": 20.4, "PW6B95-D3(BJ)": 19.4, "PBE0-D3(BJ)": 19.2, "r²SCAN-D4": 24.3}, {"member": "ZrCl4 + SiH4 → Zr(SiH3)Cl3 + HCl", "ωB97M-V": 198.4, "PW6B95-D3(BJ)": 189.9, "PBE0-D3(BJ)": 175.2, "r²SCAN-D4": 183.3}, {"member": "ZrCl4 + SiHCl3 → Zr(SiCl3)Cl3 + HCl", "note": "Its own record has doubts.", "ωB97M-V": 195.3, "PW6B95-D3(BJ)": 180.1, "PBE0-D3(BJ)": 174.1, "r²SCAN-D4": 181.5}, {"member": "ZrCl4 + Zn(C2H5)2 → Zr(C2H5)Cl3 + Zn(C2H5)Cl", "note": "Its own record has doubts.", "ωB97M-V": -20.5, "PW6B95-D3(BJ)": -24.5, "PBE0-D3(BJ)": -20.4, "r²SCAN-D4": -17.8}], "agreement": {"margin": 4.0, "all methods": {"on_each_member's_sign": {"agree": 22, "disagree": 0, "too_close_to_tell": 5}, "on_each_pair's_order": {"agree": 317, "disagree": 9, "too_close_to_tell": 25}}, "PW6B95-D3(BJ) against ωB97M-V": {"on_each_member's_sign": {"agree": 22, "disagree": 0, "too_close_to_tell": 5}, "on_each_pair's_order": {"agree": 329, "disagree": 0, "too_close_to_tell": 22}, "mean_difference": -4.11, "mean_absolute_difference_as_percent_of_the_mean_size": 9.9, "mean_absolute_difference_in_changes_between_members_as_percent_of_their_mean_size": 11.1}, "PBE0-D3(BJ) against ωB97M-V": {"on_each_member's_sign": {"agree": 24, "disagree": 0, "too_close_to_tell": 3}, "on_each_pair's_order": {"agree": 325, "disagree": 5, "too_close_to_tell": 21}, "mean_difference": -7.06, "mean_absolute_difference_as_percent_of_the_mean_size": 11.7, "mean_absolute_difference_in_changes_between_members_as_percent_of_their_mean_size": 12.7}, "r²SCAN-D4 against ωB97M-V": {"on_each_member's_sign": {"agree": 25, "disagree": 0, "too_close_to_tell": 2}, "on_each_pair's_order": {"agree": 322, "disagree": 7, "too_close_to_tell": 22}, "mean_difference": -4.45, "mean_absolute_difference_as_percent_of_the_mean_size": 10.0, "mean_absolute_difference_in_changes_between_members_as_percent_of_their_mean_size": 12.2}}}]}